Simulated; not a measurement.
{"subject": "a clean grain boundary", "material": "NiSi (MnP type)", "boundary": "(311) twin boundary", "method": "Plane-wave PAW DFT in our DFT code, at 0 K, without vibrations or spin–orbit coupling. The cell is a periodic bicrystal of 144 atoms, with two equivalent boundaries about 13 Å apart. r²SCAN relaxed its atoms (to 0.01 eV/Å, from a shaken start in place of the program's test for saddles) and its third vector, with the other two held at r²SCAN's bulk lattice. The boundary's energy is the bicrystal's excess over the perfect crystal, on the same k-points in the plane. The work of separation is the energy to part one boundary into two faces in the same repeat, so it has no plastic work and no larger reconstruction. The faces are as the cut leaves them, and may keep part of the boundary. They may also be rough, or rebuild within that repeat as they relax. r²SCAN relaxed the faces on a coarser mesh, and their energy is on the bicrystal's. The values in PBEsol and RPBE are single points on r²SCAN's structures, scaled evenly to each method's own bulk volume. The bicrystal's mesh has 50 k-points, a Gaussian smearing of 0.15 eV is extrapolated to none, and the smooth cutoff's middle is 480 eV in r²SCAN, 450 eV in PBEsol and 450 eV in RPBE. The search for lower electronic states was on for these energies.", "search": "Potentials only proposed the structures. 3,212 trials, many with annealing, varied the grains' slide and the boundary's number of atoms, in one coincidence cell alone, at the crystal's own composition. Most ran on the learned potential NEP89, and the learned potential PET-MAD ranked the best. The first two searches, which were independent, ended on the same energy. r²SCAN relaxed 3 candidates, and this is the lowest that ended soundly, or the simplest within 0.003 J/m² plus 0.7% of it. The cut is the weaker in r²SCAN of the two weakest that the potential found in 420 trials. It tried flat and wavy cuts, and others from annealing which side each atom goes to, on a fitted count of broken bonds.", "lab_check": "Our energies of conducting compounds' boundaries have no lab check, as we found no usable measurement.", "our_tests": "These are of samples from all our crystals. Of 62 boundaries searched again, about three times as long and from other seeds, 4 fell by 3 to 5% in energy and no other by over 1%. In 30, grains 1.7 times as thick changed the energy by 1.3% on average (at most 6.5%), and the excess volume by 0.03 Å (10% of its mean). Relaxing 13 again, with no symmetry and the program's own tolerances and test for saddles, left 12 within 0.5%, while one grain of the other transformed. On six, VASP's r²SCAN was within 3% of our DFT code's in the work of separation, and in the energy within 4%, or 0.003 J/m² for a twin of 0.02.", "doubts": ["Its work of separation is an upper bound, as a larger repeat or a further search may find a weaker cut."], "geometry": {"relation": "The upper grain is the lower one turned by 180° about the boundary's normal.", "disorientation_deg": 61, "lower_grain's_directions": {"x": "[01-1]"}, "r²SCAN_lattice_constants_A": [5.111, 3.345, 5.569], "space_group": "Pnma", "in_series": ["twins by 180° about the boundary's normal"]}, "boundary_energy_J_m2": {"r²SCAN": 1.033, "PBEsol": 1.056, "RPBE": 0.924}, "work_of_separation_J_m2": {"r²SCAN": 3.0, "PBEsol": 3.29, "RPBE": 2.37}, "agreement": "The methods agree on the sign of the boundary's energy, and span 13% of r²SCAN's value. The methods agree on the sign of the work of separation, and span 31% of r²SCAN's value.", "r²SCAN_plain_faces": {"about": "r²SCAN relaxed the perfect crystal's slab, 14 Å thick or more and in its smallest repeat, at the flat cut on this plane that the potential found weakest. Where the grains' planes differ, it's the mean of their two slabs. The work to those faces is the work of that cleaving less the boundary's energy.", "work_of_cleaving_the_perfect_crystal_J_m2": 3.84, "work_of_separation_to_those_faces_J_m2": 2.81}, "r²SCAN_form": {"about": "A bond joins unlike atoms within 2.94 Å, so any between like atoms go uncounted. An atom is disturbed if its nearest shells, of twelve or more atoms, lie, as a root mean square, over a tenth of the shortest bond from their places in either grain. A hole's radius is the distance from its middle to the nearest nucleus. Counts are for one boundary.", "excess_volume_A3_per_A2": 0.26, "repeat_in_coincidence_cells": 1, "repeat's_area_A2": 65.0, "the_boundary's_plane_is": "no mirror or glide plane", "disturbed_atoms_per_nm2": 47.7, "net_bonds_missing_per_nm2": 6.2, "bonds_cut_in_separation_per_nm2": 24.6, "shortest_distances_A": {"bicrystal": {"Ni–Ni": 2.4, "Ni–Si": 2.17, "Si–Si": 2.42}, "bulk": {"Ni–Ni": 2.64, "Ni–Si": 2.26, "Si–Si": 2.65}}, "roomiest_hole's_radius_A": {"bicrystal": 2.14, "bulk": 1.93}}, "r²SCAN_sites": {"about": "The 12 most disturbed of the boundary's unlike sites, and then the bulk's.", "columns": ["element", "height_over_the_boundary_A", "in_each_repeat", "bonds", "shortest_bond_A", "mean_bond_A", "voronoi_volume_A3", "bader_charge_e"], "rows": [["Ni", -0.63, 1, 6, 2.17, 2.29, 11.0, -0.77], ["Ni", -0.56, 1, 6, 2.26, 2.4, 12.4, -0.38], ["Ni", 0.37, 1, 5, 2.19, 2.39, 12.0, -0.46], ["Ni", 0.24, 1, 5, 2.24, 2.33, 11.7, -0.39], ["Ni", -0.73, 1, 6, 2.26, 2.4, 12.5, -0.48], ["Si", 1.3, 1, 4, 2.17, 2.24, 14.0, 0.66], ["Ni", -0.25, 1, 5, 2.26, 2.36, 13.4, -0.37], ["Si", -1.35, 1, 6, 2.25, 2.34, 13.0, 0.49], ["Si", -0.61, 1, 7, 2.32, 2.42, 13.2, 0.43], ["Si", 0.08, 1, 5, 2.24, 2.33, 13.1, 0.55], ["Ni", 1.87, 1, 6, 2.27, 2.39, 11.5, -0.45], ["Si", 0.1, 1, 6, 2.28, 2.42, 13.7, 0.42], ["Ni", "bulk", null, 6, 2.26, 2.34, 11.5, -0.53], ["Si", "bulk", null, 6, 2.26, 2.34, 12.3, 0.53]]}, "r²SCAN_other_forms": [{"repeat_in_coincidence_cells": 1, "boundary_energy_J_m2": 1.08, "excess_volume_A3_per_A2": 0.11}, {"repeat_in_coincidence_cells": 1, "boundary_energy_J_m2": 1.087, "excess_volume_A3_per_A2": 0.01}], "r²SCAN_structure": {"about": "The relaxed bicrystal, in Cartesian Å. One boundary lies at z = 13.44, and the other at about 0.", "cell": [[6.496, 0.0, 0.0], [-1.33, 10.006, 0.0], [0.0, 0.0, 26.884]], "atoms": ["Si 1.77 9.13 0.08", "Si 4.93 3.49 0.10", "Ni 3.08 4.90 0.24", "Ni 0.42 4.59 0.37", "Si 0.17 7.08 0.94", "Ni 3.70 9.20 1.29", "Si 1.63 1.77 1.30", "Ni -0.18 9.42 1.40", "Si 3.32 6.85 1.55", "Si 4.79 1.50 1.66", "Ni 5.13 5.33 1.87", "Ni 1.45 5.69 2.24", "Si 3.22 4.09 2.32", "Si 1.79 9.65 2.62", "Si 0.05 3.84 2.85", "Ni 0.23 1.53 2.93", "Ni 2.97 1.92 3.04", "Si 5.02 9.21 3.26", "Ni 0.41 7.83 3.34", "Ni 3.06 8.03 3.58", "Si 4.95 6.64 3.72", "Si 4.91 2.08 4.19", "Ni 1.96 4.00 4.23", "Ni 4.63 4.35 4.28", "Si 1.71 6.28 4.42", "Si 1.62 1.68 4.85", "Ni 3.49 0.27 4.91", "Ni 6.17 0.51 5.19", "Si 0.21 9.08 5.27", "Si 0.09 4.49 5.51", "Ni 3.67 6.45 5.62", "Ni -0.18 6.76 5.73", "Si 3.45 8.71 5.87", "Si 3.36 4.15 6.16", "Ni 5.25 2.74 6.41", "Ni 1.41 3.02 6.66", "Si 3.30 1.58 6.84", "Si 1.78 6.96 6.95", "Ni -1.11 8.90 7.10", "Ni 1.58 9.25 7.21", "Si 0.04 1.19 7.44", "Si 5.03 6.58 7.58", "Ni 0.43 5.17 7.79", "Ni 3.07 5.44 8.04", "Si 4.95 4.05 8.27", "Si 3.50 9.45 8.46", "Ni 1.99 1.41 8.68", "Ni 4.62 1.73 8.80", "Si 1.73 3.69 8.95", "Si 0.26 9.05 9.01", "Ni 2.14 7.63 9.21", "Ni 4.82 7.89 9.45", "Si 0.19 6.47 9.66", "Si 0.09 1.93 9.95", "Ni 3.69 3.83 10.17", "Ni -0.17 4.17 10.19", "Si 3.41 6.11 10.30", "Ni 5.24 0.16 10.64", "Si 3.35 1.57 10.80", "Ni 1.34 0.33 10.86", "Si 1.93 9.01 11.05", "Ni 5.39 6.26 11.51", "Si 1.73 4.32 11.51", "Ni 1.52 6.66 11.63", "Si 5.23 8.52 11.65", "Si 5.16 3.95 12.10", "Ni 3.16 2.98 12.71", "Si 3.47 6.85 12.76", "Ni 3.36 9.19 12.81", "Si 0.09 0.67 12.83", "Ni 0.61 8.98 12.88", "Ni 0.49 2.92 13.19", "Si 3.40 0.88 13.52", "Si 0.24 6.52 13.55", "Ni 2.09 5.10 13.68", "Ni 4.75 5.41 13.81", "Si 4.99 2.93 14.38", "Ni 1.47 0.81 14.73", "Si 3.53 8.23 14.74", "Ni 5.34 0.58 14.84", "Si 1.84 3.16 14.99", "Si 0.37 8.50 15.10", "Ni 0.04 4.68 15.31", "Ni 3.71 4.32 15.68", "Si 1.94 5.92 15.76", "Si 3.37 0.35 16.06", "Si 5.12 6.17 16.30", "Ni 4.93 8.48 16.38", "Ni 2.20 8.08 16.48", "Si 0.14 0.80 16.70", "Ni 4.75 2.18 16.78", "Ni 2.11 1.97 17.02", "Si 0.22 3.37 17.16", "Si 0.26 7.92 17.64", "Ni 3.20 6.00 17.67", "Ni 0.54 5.66 17.72", "Si 3.46 3.73 17.87", "Si 3.54 8.33 18.29", "Ni 1.68 9.74 18.35", "Ni -1.00 9.50 18.63", "Si 4.95 0.93 18.71", "Si 5.08 5.51 18.96", "Ni 1.50 3.56 19.06", "Ni 5.35 3.24 19.17", "Si 1.72 1.30 19.31", "Si 1.81 5.86 19.60", "Ni -0.08 7.26 19.85", "Ni 3.76 6.98 20.11", "Si 1.87 8.43 20.28", "Si 3.39 3.04 20.39", "Ni 6.28 1.10 20.54", "Ni 3.59 0.75 20.65", "Si 5.12 8.82 20.88", "Si 0.13 3.43 21.03", "Ni 4.74 4.83 21.23", "Ni 2.10 4.57 21.48", "Si 0.22 5.96 21.71", "Si 1.66 0.56 21.90", "Ni 3.17 8.60 22.12", "Ni 0.55 8.27 22.24", "Si 3.43 6.32 22.39", "Si 4.91 0.95 22.45", "Ni 3.03 2.37 22.66", "Ni 0.34 2.11 22.90", "Si 4.97 3.53 23.10", "Si 5.08 8.08 23.39", "Ni 1.48 6.17 23.61", "Ni 5.33 5.83 23.63", "Si 1.75 3.89 23.74", "Ni -0.07 9.85 24.09", "Si 1.82 8.43 24.24", "Ni 3.82 9.67 24.31", "Si 3.24 1.00 24.49", "Ni -0.23 3.75 24.95", "Si 3.44 5.68 24.95", "Ni 3.65 3.35 25.07", "Si -0.06 1.49 25.09", "Si 0.00 6.06 25.54", "Ni 2.00 7.03 26.16", "Si 1.70 3.16 26.20", "Ni 1.81 0.82 26.25", "Si 5.07 9.34 26.28", "Ni 4.55 1.03 26.33", "Ni 4.68 7.08 26.64"]}, "run_times": ["search for the boundary's low forms, on the learned potential NEP89 (in LAMMPS) and the learned potential PET-MAD, 4 runs: 1,426 to 1,891 s each on 16 vCPUs (AMD EPYC).", "r²SCAN relaxation of the bulk, in our DFT code (8 atoms): 140 s on 16 vCPUs (AMD EPYC).", "r²SCAN relaxation of one form of the boundary, with single points of it and of the perfect crystal, in our DFT code (128 atoms): 565 s on 16 vCPUs (AMD EPYC).", "r²SCAN relaxation of one form of the boundary, with single points of it and of the perfect crystal, in our DFT code, 2 runs (136 to 144 atoms): 237 to 333 s each on 32 vCPUs (AMD EPYC, Intel Xeon).", "r²SCAN single points of the bicrystal and the perfect crystal, in our DFT code, 3 runs (128 to 144 atoms): 603 to 1,221 s each on 32 vCPUs (AMD EPYC, Intel Xeon).", "search for the weakest cut, on the learned potential PET-MAD (144 atoms): 158 s on 16 vCPUs (AMD EPYC).", "r²SCAN relaxation and single point of the cleaved cell, in our DFT code, 2 runs (144 atoms): 984 to 1,009 s each on 32 vCPUs (Intel Xeon).", "search for the weakest cut, by annealing on broken bonds and then on the learned potential PET-MAD (144 atoms): 594 s on 16 vCPUs (Intel Xeon).", "r²SCAN relaxation and single point of the cleaved cell, in our DFT code, 3 runs (80 to 144 atoms): 31 to 66 s each on one H100.", "PBEsol relaxation of the bulk, in our DFT code (8 atoms): 64 s on 16 vCPUs (AMD EPYC).", "PBEsol single points of the bicrystal and the perfect crystal, in our DFT code (144 atoms): 243 s on 32 vCPUs (AMD EPYC).", "PBEsol single point of the cleaved cell, in our DFT code (144 atoms): 27 s on one H100.", "RPBE relaxation of the bulk, in our DFT code (8 atoms): 64 s on 16 vCPUs (AMD EPYC).", "RPBE single points of the bicrystal and the perfect crystal, in our DFT code (144 atoms): 356 s on 32 vCPUs (Intel Xeon).", "RPBE single point of the cleaved cell, in our DFT code (144 atoms): 27 s on one H100.", "search for the perfect crystal's weakest flat cut, on the learned potential PET-MAD (80 atoms): 79 s on 8 vCPUs (AMD EPYC)."]}